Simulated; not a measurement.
{"property": "nucleation of a metal on a surface: a small cluster, flat against heaped", "metal": "Mn", "atoms": 6, "substrate": "bare TiN(111), ending in Ti", "series": ["Mn clusters on bare TiN(111), ending in Ti, by the number of atoms", "Clusters of 6 atoms on bare TiN(111), ending in Ti, by the metal", "Clusters of 6 Mn atoms, by the substrate"], "slab": "The slab was cut from the bulk crystal, with 7 atomic layers, of which 4 are Ti. The lowest 3 are held at the bulk's places. A held layer of O covers its back. Its cell has 96 atoms. This slab's lowest state is magnetic in r²SCAN+rVV10, and more weakly so in RPBE, which wasn't checked against a measurement.", "method": "Plane-wave PAW DFT, with a dipole correction, a 3×3 k-mesh and 0.15 eV of Gaussian smearing, from which the energies are extrapolated to none. PBEsol (cutoff 510 eV) chose the structures. r²SCAN+rVV10 (570 eV) and RPBE (510 eV) relaxed those again wherever they give a value, with no wider search. All are on r²SCAN+rVV10's lattice. In the DFT code each final energy had a search for lower electronic states with collinear spins, which doesn't try every magnetic order. There is no spin–orbit, zero-point or thermal term, and no vibrations were calculated. The free atom is in each method's lowest state, which needn't be the real atom's.", "search": "The learned potentials PET-MAD-S v1.6.0 and PET-OMat-S v1.0.0 (with D3) and a third one relaxed 530 random, grown and altered starts, and any that split or came within 4.3 Å of its periodic image was dropped. PBEsol at 450 eV on a 2×2 k-mesh shifted off Γ began to relax 24 of their low structures, and went on with 8, of which 2 had the full settings. A potential also chose some of the relaxations' steps, but every structure here ends on DFT's own forces (at most 0.06 eV/Å, or 0.08 in the other relaxed methods).", "definitions": "A cluster is heaped if an atom sits on top of others, or stands over 1.2 Å above one and clearly further from the slab, so an upright one counts. Any other is called flat, and can be tilted, puckered or even three-dimensional. Either may be a saddle. One under which a bond of the slab has parted counts apart, as reacted. Reactions, alloying and defects weren't searched for. But for their difference, the energies are of the lower of flat and heaped, and a positive binding is a gain.", "known_errors": "This method missed our own marks against measurements. In r²SCAN+rVV10, dimers' binding on metals had a median error of 47% (0.09 eV; always guessing the measured median gives 34%), too strong in 6 of 14, with the right sign in 10 of 11 changes over 0.1 eV. Lone atoms' binding, nearly all on metals, had a median error of 26% (0.53 eV; always guessing the measured median gives 15%), too strong in 21 of 26, with the right sign in 48 of 62 changes over 0.1 eV. Whether the flat cluster of six is the lower gave the observed wetting in 50 of 59 pairs, and wrongly said 'wets' in 9 and 'does not wet' in 0, while guessing that metals alone are wetted gets 50. No nitride, silica or passivated face was among these. A search of twice the effort from another seed, on 25 random pairs of this sort, ended over 0.1 eV lower for 8 of 129 structures and as much higher for 1 (by at most 1.2 eV, or 11% of that one's binding against free atoms). It found 6 forms that the first hadn't, and missed 3. With a denser mesh (and a metal one layer thicker) or a wider sheet, the binding per atom of 12 clusters of four against free atoms moved by at most 0.09 eV (2%). Heaped less flat moved by at most 0.11 eV (10% of its mean size), but for one case whose new search missed the lowest heap, by 2.0 eV.", "doubts": ["Some of these results are doubtful; see the notes after them."], "energies_eV": {"heaped less flat, for the whole cluster (positive if flat is lower)": {"PBEsol": 1.12, "r²SCAN+rVV10": 1.26, "RPBE": 1.09}, "binding per atom, against lone adatoms": {"PBEsol": 0.48, "r²SCAN+rVV10": 0.38, "RPBE": 0.32}, "binding of the last atom, against a lone adatom": {"PBEsol": 0.84, "r²SCAN+rVV10": 0.93, "RPBE": 0.88}, "binding per atom, against free atoms": {"PBEsol": 3.94, "r²SCAN+rVV10": 3.43, "RPBE": 3.05}, "binding against two clusters, of 4 and 2 atoms": {"PBEsol": 1.1, "r²SCAN+rVV10": 1.09, "RPBE": 0.97}, "binding against two clusters, of 3 and 3 atoms": {"PBEsol": 0.74, "r²SCAN+rVV10": 0.56, "RPBE": 0.5}}, "agreement_on_the_sign": {"heaped less flat, for the whole cluster (positive if flat is lower)": "all 3 methods agree", "binding per atom, against lone adatoms": "all 3 methods agree"}, "structures_in_PBEsol": {"surface_cell_ang": [[10.35, 0.0], [-5.17, 8.96]], "flat": {"shape": "planar", "raised_atoms": 0, "distances_between_neighbours_ang": [2.51, 2.51, 2.51, 2.51, 2.51, 2.51, 2.6, 2.6, 2.6], "each_atom's_nearest_in_the_slab_ang": ["Ti 2.59, Ti 2.59", "Ti 2.56, Ti 2.77, Ti 2.77", "Ti 2.56, Ti 2.77, Ti 2.77", "Ti 2.56, Ti 2.77, Ti 2.77", "Ti 2.59, Ti 2.59", "Ti 2.59, Ti 2.59"], "heights_over_the_clean_slab's_highest_atom_but_H_ang": [2.11, 2.09, 2.09, 2.09, 2.11, 2.11], "largest_move_of_a_slab_atom_but_H_ang": 0.06, "bader_charge_e": -2.52, "atoms'_Hirshfeld_moments_muB": [-3.4, 3.2, 3.2, 3.2, -3.4, -3.4], "moment_of_the_cell_muB": 1.3, "work_function_eV": 4.02, "binding_within_the_cluster_lifted_off_and_frozen_eV": 8.76, "binding_of_that_frozen_cluster_to_the_slab_eV": 14.86, "distance_to_its_periodic_image_ang": 5.9, "atoms_from_its_middle_ang": ["Mn -2.90 0.00 0.01", "Mn -0.75 1.30 -0.01", "Mn -0.75 -1.30 -0.01", "Mn 1.50 0.00 -0.01", "Mn 1.45 -2.51 0.01", "Mn 1.45 2.51 0.01"], "nearest_slab_atoms_ang": ["Ti 0.00 0.00 -2.08", "Ti 2.55 1.48 -2.10", "Ti 0.00 2.95 -2.10", "Ti -2.56 -1.47 -2.10", "Ti 0.00 -2.95 -2.10", "Ti -2.56 1.47 -2.10", "Ti 2.55 -1.48 -2.10", "Ti 2.57 -4.45 -2.06", "Ti -5.14 0.00 -2.06", "Ti 2.57 4.46 -2.06"]}, "heaped": {"shape": "three-dimensional", "raised_atoms": 1, "distances_between_neighbours_ang": [2.2, 2.41, 2.42, 2.43, 2.44, 2.44, 2.44, 2.69, 2.7, 2.71, 3.11, 3.12], "each_atom's_nearest_in_the_slab_ang": ["Ti 2.61, Ti 2.70", "Ti 2.55, Ti 2.66, Ti 2.67", "Ti 3.80", "Ti 2.59, Ti 2.69", "Ti 2.58, Ti 2.71, Ti 2.78", "Ti 2.58, Ti 2.73, Ti 2.78"], "heights_over_the_clean_slab's_highest_atom_but_H_ang": [2.18, 1.99, 3.8, 2.17, 2.09, 2.1], "largest_move_of_a_slab_atom_but_H_ang": 0.07, "bader_charge_e": -2.11, "atoms'_Hirshfeld_moments_muB": [3.5, -2.2, 3.8, 3.5, -3.2, -3.2], "moment_of_the_cell_muB": 2.6, "work_function_eV": 3.91, "binding_within_the_cluster_lifted_off_and_frozen_eV": 9.94, "binding_of_that_frozen_cluster_to_the_slab_eV": 12.57, "distance_to_its_periodic_image_ang": 6.0, "atoms_from_its_middle_ang": ["Mn 0.90 2.41 -0.21", "Mn 1.02 0.00 -0.40", "Mn -0.22 0.01 1.42", "Mn 0.89 -2.41 -0.22", "Mn -1.30 1.35 -0.30", "Mn -1.31 -1.36 -0.29"], "nearest_slab_atoms_ang": ["Ti -0.60 -0.01 -2.37", "Ti 1.94 -1.50 -2.41", "Ti 1.94 1.47 -2.41", "Ti -0.61 -2.96 -2.38", "Ti -0.61 2.93 -2.38", "Ti -3.15 1.47 -2.37", "Ti -3.15 -1.49 -2.37", "Ti 1.96 4.45 -2.35", "Ti 1.96 -4.47 -2.35"]}}, "lone_adatom": {"binding_against_the_free_atom_eV": {"PBEsol": 3.46, "r²SCAN+rVV10": 3.05, "RPBE": 2.72}, "in_PBEsol": {"each_atom's_nearest_in_the_slab_ang": ["Ti 2.62, Ti 2.63, Ti 2.64"], "heights_over_the_clean_slab's_highest_atom_but_H_ang": [2.0], "largest_move_of_a_slab_atom_but_H_ang": 0.04, "bader_charge_e": -0.46, "atoms'_Hirshfeld_moments_muB": [3.9], "moment_of_the_cell_muB": -1.3, "work_function_eV": 4.16}}, "free_atom's_unpaired_electrons": {"PBEsol": 5.0, "r²SCAN+rVV10": 5.0, "RPBE": 5.0}, "clean_slab_in_PBEsol": {"work_function_eV": 4.6}, "other_runs": "Those of the lone adatom, the clean slab and the other references are in this pair's record of two atoms, and each smaller cluster's in its own.", "notes_on_the_results": {"doubts": ["With 6 Mn a learned potential gave a lower structure that came too near its periodic image, such as an endless chain, so a larger cell may hold a lower and longer shape.", "The program questioned the state or energy of the lone adatom in RPBE (unconfirmed_state).", "The clean slab is magnetic in PBEsol, r²SCAN+rVV10 and RPBE, which may be an artefact, and the energies there include whatever of that magnetism the metal quenches."]}, "run_times": ["relaxations with a learned potential, and not DFT, 5 runs (102 atoms): 1 to 23 s each on one shared H100.", "search for a cluster's structures on the learned potential PET-MAD-S v1.6.0 (102 atoms): 432 s on 8 vCPUs (Intel Xeon).", "search for a cluster's structures on the learned potential PET-OMat-S v1.0.0 (102 atoms): 506 s on 8 vCPUs (Intel Xeon).", "PBEsol points of a first look at a cluster, in the DFT code, 9 runs (102 atoms): 178 to 402 s each on 16 vCPUs (AMD EPYC, AMD EPYC 9755, Intel Xeon, Intel Xeon 6975P-C).", "PBEsol points of a first look at a cluster (first steps chosen on PET-MAD-S v1.6.0, corrected to them), in the DFT code, 9 runs (102 atoms): 271 to 718 s each on 16 vCPUs (AMD EPYC, AMD EPYC 9755, Intel Xeon, Intel Xeon 6975P-C).", "PBEsol points of a first look at a cluster (first steps chosen on PET-OMat-S v1.0.0, corrected to them), in the DFT code, 6 runs (102 atoms): 166 to 613 s each on 16 vCPUs (AMD EPYC, AMD EPYC 9755, Intel Xeon).", "PBEsol points that relax a cluster (first steps chosen on PET-MAD-S v1.6.0, corrected to them), in the DFT code, 3 runs (102 atoms): 339 to 371 s each on 16 vCPUs (AMD EPYC, Intel Xeon, Intel Xeon 6975P-C).", "PBEsol points that relax a cluster, in the DFT code, 3 runs (102 atoms): 153 to 411 s each on 16 vCPUs (AMD EPYC, Intel Xeon).", "PBEsol points that relax a cluster (first steps chosen on PET-OMat-S v1.0.0, corrected to them), in the DFT code (102 atoms): 389 s on 16 vCPUs (AMD EPYC).", "PBEsol points that relax a cluster, with the search for lower states (first steps chosen on PET-MAD-S v1.6.0, corrected to them), in the DFT code, 2 runs (102 atoms): 267 to 1,226 s each on 32 vCPUs (AMD EPYC, Intel Xeon).", "r²SCAN+rVV10 points that relax a cluster, with the search for lower states (first steps chosen on PET-MAD-S v1.6.0, corrected to them), in the DFT code, 2 runs (102 atoms): 1,019 to 1,905 s each on 32 vCPUs (AMD EPYC, Intel Xeon).", "RPBE points that relax a cluster, with the search for lower states (first steps chosen on PET-MAD-S v1.6.0, corrected to them), in the DFT code, 2 runs (102 atoms): 922 to 2,192 s each on 32 vCPUs (AMD EPYC, Intel Xeon).", "PBEsol single points of a cluster lifted off its slab, with the search for lower states, in the DFT code, 2 runs (6 atoms): 185 to 208 s each on 8 vCPUs (Intel Xeon)."]}